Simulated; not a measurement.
{"formula": "Al(SeO4)F", "space_group": "C2/c", "property": "lattice thermal conductivity", "of": {"temperature_K": 300}, "method": {"name": "the phonons' Boltzmann equation with three-phonon, four-phonon and isotope scattering, and wave-like tunnelling between branches, on forces from r²SCAN", "program": "The DFT code, phono3py 4.13 and FourPhonon 1.3, with our own scripts for the force constants", "known_error": "In our test of r²SCAN near 300 K on 44 crystals that are bonded in three dimensions, it lay typically 13% above single crystals' measured values and 50% above polycrystals', and one in ten was off by a factor of 2."}, "notes": ["The crystal is taken as perfectly ordered, and any mixing of its elements on one kind of site, as in a solid solution, would usually lower the conductivity, and greatly if their masses differ widely.", "The conductivity is a mean over directions, for the perfect lattice as it is at 0 K, whether or not that survives to this temperature.", "The force constants were fitted to the forces in 100 randomly displaced supercells, with Born charges found by perturbation theory with r²SCAN.", "The strongest bonds set the cubic forces' share, which says little of a loosely held atom.", "The carriers' medians are weighted by the heat that each mode carries, and that of the free path needn't be the product of the other two. These medians follow whichever modes still carry the heat, so more scattering can raise them.", "Branches are counted from the lowest at each wavevector.", "The phonons' mesh has 490 wavevectors, and a listed mode's share of the heat is that of all its equivalent wavevectors together. The modes nearest Γ also stand for the longer waves that the mesh misses, so their shares, and those of the lowest frequencies, depend on the mesh. The four-phonon rates are sampled at random, so the lifetime and share of a mode that is scattered mostly that way can be far off.", "Tunnelling between branches is in the conductivity, and is left out of the shares of the heat and of the medians.", "An element's sites are numbered in the order in which the structure lists them.", "Wavevectors q are in the reciprocal axes of the conventional cell.", "The remaining notes are on the crystal's structure and ground state.", "The gap in r²SCAN is typically 20 to 30% too narrow, by our tests."], "caution": "The crystal's structure or ground state is in some doubt; see the notes after the results.", "structure": {"cell": {"a": 6.591, "b": 8.148, "c": 6.902, "beta": 115}, "sites": [["Al", "4a", 0, 0, 0], ["Se", "4e", 0, 0.3239, 0.25], ["O", "8f", 0.1017, 0.211, 0.1149], ["O", "8f", 0.1964, 0.4413, 0.4181], ["F", "4e", 0, 0.9329, 0.25]], "relaxed_in": "r²SCAN", "starting_structure": "a guess, made by putting other elements into another crystal's structure, and relaxing or resizing it with learned potentials"}, "values": {"conductivity_W_per_m_K": 6.6, "conductivity_by_axis_W_per_m_K": {"a": 5.9, "b": 6.3, "c": 6.6}, "principal_conductivities_W_per_m_K": [5.5, 6.3, 7.9], "isotopically_pure_conductivity_W_per_m_K": 6.6, "conductivity_in_100_nm_grains_W_per_m_K": 5.1, "conductivity_by_axis_within_one_100_nm_grain_W_per_m_K": {"a": 4.8, "b": 4.8, "c": 5.0}, "frequency_below_which_heat_is_carried_in_100_nm_grains_cm-1": {"50%": 105, "90%": 361}, "percent_of_heat_by_the_lowest_three_branches_in_100_nm_grains": 55, "lattice_thermal_diffusivity_mm2_per_s": 2.7, "isochoric_heat_capacity_MJ_per_m3_K": 2.39, "heat_carriers": {"median_free_path_nm": 18, "median_speed_km_per_s": 3.2, "median_lifetime_ps": 5.8, "percent_of_heat_capacity_that_carries_half_the_heat": 2.0}, "frequency_below_which_heat_is_carried_cm-1": {"50%": 90, "90%": 323}, "percent_of_heat_by_frequency_cm-1": {"0 to 50": 19, "50 to 100": 39, "100 to 150": 16, "150 to 200": 7, "200 to 250": 4, "250 to 300": 3, "300 to 350": 4, "350 to 400": 3, "400 to 450": 3, "over 450": 3}, "percent_of_heat_by_branch": {"1": 23, "2": 25, "3": 16, "4": 8, "5": 3, "6": 2, "7 to 42": 23}, "modes_that_carry_the_most_heat": [{"branch": 2, "at": "q = (0, 0, 1/7)", "equivalent_wavevectors": 2, "frequency_cm-1": 34, "speed_km_per_s": 4.3, "lifetime_ps": 46, "percent_of_heat": 2.4}, {"branch": 3, "at": "q = (1/7, 0, 0)", "equivalent_wavevectors": 2, "frequency_cm-1": 51, "speed_km_per_s": 6.5, "lifetime_ps": 20, "percent_of_heat": 2.4}, {"branch": 3, "at": "q = (0, 1/5, 0)", "equivalent_wavevectors": 2, "frequency_cm-1": 52, "speed_km_per_s": 6.1, "lifetime_ps": 19, "percent_of_heat": 2.3}, {"branch": 3, "at": "q = (0, 0, 1/7)", "equivalent_wavevectors": 2, "frequency_cm-1": 53, "speed_km_per_s": 6.6, "lifetime_ps": 18, "percent_of_heat": 2.2}, {"branch": 1, "at": "q = (0, 0, 1/7)", "equivalent_wavevectors": 2, "frequency_cm-1": 22, "speed_km_per_s": 3.1, "lifetime_ps": 68, "percent_of_heat": 1.8}, {"branch": 1, "at": "q = (1/7, 1/5, −1/7)", "equivalent_wavevectors": 4, "frequency_cm-1": 35, "speed_km_per_s": 3.5, "lifetime_ps": 26, "percent_of_heat": 1.7}, {"branch": 1, "at": "q = (0, 1/5, 0)", "equivalent_wavevectors": 2, "frequency_cm-1": 25, "speed_km_per_s": 3.0, "lifetime_ps": 49, "percent_of_heat": 1.5}, {"branch": 1, "at": "q = (1/7, 0, 0)", "equivalent_wavevectors": 2, "frequency_cm-1": 26, "speed_km_per_s": 3.4, "lifetime_ps": 44, "percent_of_heat": 1.5}], "heat_capacity_weighted_anharmonic_linewidth_percent_of_frequency": 1.8, "cubic_forces_at_classical_thermal_displacements_percent_of_harmonic": 14, "four_phonon_percent_of_heat_carrying_phonons_scattering": 19, "tunnelling_percent_of_conductivity": 6}, "ground_state": {"method": "r²SCAN", "program": "dft", "energy_above_hull_meV_per_atom": 0, "magnetic_order": "none"}, "notes_on_the_results": {"notes": ["The direction of the lowest principal value lies 23° from a.", "The conductivity would be 31% higher without four-phonon scattering, and 2% lower in the relaxation-time approximation.", "Our own correction for the longest sound waves, which phono3py's mesh samples poorly, gives 10% of the conductivity.", "The grains' walls are taken to scatter every phonon. The conductivity in grains includes 0.43 W/(m K) of tunnelling, which was calculated again with the walls' scattering added to the modes' widths. The values by axis within one grain include tunnelling.", "Tunnelling isn't calculated again for the mean values without four-phonon scattering and with one isotope of each element, but is held at 0.42 W/(m K).", "By the fitted force constants, the lowest optical mode at Γ is 59 cm⁻¹, with 77% of its kinetic energy on O (54% on O2 and 23% on O1) and 19% on Se; and the lowest mode of the waves that double the cell, at q = (1/2, 1/2, 1/2), is 64 cm⁻¹, with 79% of its kinetic energy on O (50% on O2 and 29% on O1) and 13% on Se. A mode can be low because its atoms are heavy, so these shares needn't show which atom is held most loosely.", "A separate calculation of its harmonic spectrum, by frozen waves, found no imaginary mode at its own wavevectors.", "The remaining notes are on the crystal's structure and ground state.", "The crystal's relaxation moved far from the starting structure.", "The crystal's relaxation began in space group P-1 with 14 atoms in the primitive cell, and ended within 0.03 Å of the higher symmetry of space group C2/c."]}, "run_times": {"this_property": ["Drawing of randomly displaced supercells: 2 s on 4 vCPUs (AMD EPYC).", "r²SCAN single point, 56 runs: from 6 s (56 atoms, 2×2×2 k-mesh) to 13 s (70 atoms, 12 k-points) on 16 vCPUs (AMD EPYC), summing to 8.5 min.", "r²SCAN single point, 48 runs: from 11 s (42 atoms, 4 k-points) to 24 s (42 atoms, 12 k-points) on 4 vCPUs (AMD EPYC), summing to 14 min.", "r²SCAN DFPT permittivity and Born charges with their ground state (14 atoms, 72 k-points, further k-points of its own for the field's response): 14 s on 16 vCPUs (AMD EPYC).", "phono3py and FourPhonon, phonon Boltzmann transport with three-phonon scattering and randomly sampled four-phonon processes, after a fit of force constants to given forces (14 atoms, 490 three-phonon q-points): 7.6 min on 16 vCPUs (AMD EPYC).", "Together these used 5.3 vCPU-hours."]}}